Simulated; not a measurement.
{"series": "Adsorption of trimethylsilyl compounds, Me3SiX, on Ru(0001), with a quarter layer of O in hcp hollows (2×2)", "what_changes": "the group X", "about": "These values are gathered from the members' own records, and the series may have further members that aren't given here. A pair of members is compared in the methods that have both. The methods disagree on it if two put it in opposite orders, each by more than any stated margin, and it's otherwise too close to tell if one is within that margin. Signs are counted likewise. A percentage is null where the mean size is within the margin. Agreement between methods doesn't show that they're right.", "quantities": [{"quantity": "adsorption energy, in eV", "methods_and_checks": ["Plane-wave PAW DFT, with one adsorbate in a periodic slab's cell. A learned potential proposed the poses, r²SCAN+rVV10 relaxed the best, and the other functionals took its lowest structure, which they relaxed again on metals and left as it was elsewhere, so another form may be lower in them. Each value is for the lowest structure found in which the adsorbate stays whole, counted from the clean slab and the free adsorbate, and is negative for binding. A member that reacted in every start, or in effect in its lowest structure, is missing. Reactions weren't searched for and no barrier was calculated, so a member with no remark on a lower product may be only metastable too. Members can also differ in their cell, as each one's coverage shows, and unlike surfaces in their slab's thickness and in how fully they're ended."], "members": [{"member": "SiHMe3", "note": "1.0 per nm²; H bonded to the surface's Ru at 1.74 Å; the search also met a lower product of a reaction, at -2.08 eV in r²SCAN+rVV10; its class is unchecked against measurements", "r²SCAN+rVV10": -1.37, "rev-vdW-DF2": -1.2, "vdW-DF2": -0.95}, {"member": "SiMe4", "note": "1.0 per nm²; H bonded to the surface's Ru at 2.00 Å; its class is unchecked against measurements", "r²SCAN+rVV10": -0.82, "rev-vdW-DF2": -0.65, "vdW-DF2": -0.5}, {"member": "SiMe3F", "note": "1.0 per nm²; F bonded to the surface's Ru at 2.27 Å; its class is unchecked against measurements", "r²SCAN+rVV10": -0.87, "rev-vdW-DF2": -0.67, "vdW-DF2": -0.63}, {"member": "SiMe3Cl", "note": "1.0 per nm²; Cl bonded to the surface's Ru at 2.54 Å; the search also met a lower product of a reaction, at -2.12 eV in r²SCAN+rVV10; its class is unchecked against measurements", "r²SCAN+rVV10": -1.0, "rev-vdW-DF2": -0.83, "vdW-DF2": -0.65}, {"member": "SiMe3(OH)", "note": "1.0 per nm²; O bonded to the surface's Ru at 2.22 Å, hydrogen-bonded; its class is unchecked against measurements", "r²SCAN+rVV10": -1.33, "rev-vdW-DF2": -1.13, "vdW-DF2": -0.95}, {"member": "SiMe3(OMe)", "note": "1.0 per nm²; H partly bonded to the surface's Ru at 2.08 Å; its class is unchecked against measurements", "r²SCAN+rVV10": -0.97, "rev-vdW-DF2": -0.72, "vdW-DF2": -0.59}, {"member": "SiMe3(OEt)", "note": "1.0 per nm²; H partly bonded to the surface's Ru at 2.08 Å; its class is unchecked against measurements", "r²SCAN+rVV10": -1.1, "rev-vdW-DF2": -0.84, "vdW-DF2": -0.67}, {"member": "SiMe3(NMe2)", "note": "1.0 per nm²; H bonded to the surface's Ru at 2.05 Å; its class is unchecked against measurements", "r²SCAN+rVV10": -1.21, "rev-vdW-DF2": -1.04, "vdW-DF2": -0.75}, {"member": "SiMe3(NEt2)", "note": "1.0 per nm²; H bonded to the surface's Ru at 2.03 Å; its class is unchecked against measurements", "r²SCAN+rVV10": -1.37, "rev-vdW-DF2": -1.07, "vdW-DF2": -0.8}, {"member": "SiMe3(NC4H8)", "note": "1.0 per nm²; H bonded to the surface's Ru at 1.94 Å; its class is unchecked against measurements", "r²SCAN+rVV10": -1.44, "rev-vdW-DF2": -1.23, "vdW-DF2": -0.97}, {"member": "SiMe3(NHSiMe3)", "note": "1.0 per nm²; H bonded to the surface's Ru at 2.03 Å; its class is unchecked against measurements", "r²SCAN+rVV10": -1.4, "rev-vdW-DF2": -1.11, "vdW-DF2": -0.84}], "agreement": {"margin": 0.05, "all methods": {"on_each_member's_sign": {"agree": 11, "disagree": 0}, "on_each_pair's_order": {"agree": 39, "disagree": 1, "too_close_to_tell": 15}}, "rev-vdW-DF2 against r²SCAN+rVV10": {"on_each_member's_sign": {"agree": 11, "disagree": 0}, "on_each_pair's_order": {"agree": 42, "disagree": 0, "too_close_to_tell": 13}, "mean_difference": 0.217, "mean_absolute_difference_as_percent_of_the_mean_size": 18.6, "mean_absolute_difference_in_changes_between_members_as_percent_of_their_mean_size": 21.2}, "vdW-DF2 against r²SCAN+rVV10": {"on_each_member's_sign": {"agree": 11, "disagree": 0}, "on_each_pair's_order": {"agree": 39, "disagree": 1, "too_close_to_tell": 15}, "mean_difference": 0.416, "mean_absolute_difference_as_percent_of_the_mean_size": 35.6, "mean_absolute_difference_in_changes_between_members_as_percent_of_their_mean_size": 43.0}}}]}